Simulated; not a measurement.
{"formula": "Nb2NiS4", "space_group": "Pnnm", "property": "orbital make-up of the electronic states", "method": {"name": "r²SCAN, with Löwdin's projections of the states", "program": "our DFT code", "known_error": "In our tests on 61 crystals, our DFT code and VASP agreed within 0.05 eV on a centre and 1 point on a share nine times in ten, but another choice of orbitals often changes a share by 10 to 60% of itself, and typically moves a centre by 0.1 eV, or by 0.3 for an early metal's d and 0.7 for a metal's p."}, "notes": ["Our DFT code projects the states on free atoms' orbitals, made orthogonal by Löwdin's method, and our own script averages over energy, so counts and shares are approximate.", "A shell's centre is the mean energy of the middle 80% of its filled states, over all its element's atoms, and its marks are the means around their 10% and 90% points. Its count includes its share of the bonds, so a formally empty shell has one too.", "Energies are from the Fermi level, and states are counted down to −12 eV, or −17 for Nb 4d and S 3p. A shell may have gaps between its marks, so its centre is a mean and needn't be a level. Weight in a distant band can pull a mark far out, and the centre too.", "Densities of states are of both spins, and are converged to about 5%, except beside narrow peaks and in dips. Those at the Fermi level are averaged over about 0.1 eV, so beside a steep edge they take in its tail.", "The rest of the states lies in shells that aren't named, such as most elements' outer s, or in no orbital, as between the atoms. Most metals' empty p shells aren't projected on, so their neighbours' counts and shares take in part of that weight.", "The remaining notes are on the crystal's structure and ground state.", "r²SCAN can give a metal moments that are too large, or that the real one lacks, and can choose the wrong order."], "caution": "The crystal's structure or ground state is in some doubt; see the notes after the results.", "structure": {"cell": {"a": 5.78, "b": 11.955, "c": 3.369}, "sites": [["Ni", "2a", 0, 0, 0], ["Nb", "4g", 0.0048, 0.2529, 0], ["S", "4g", 0.3281, 0.8803, 0], ["S", "4g", 0.3294, 0.6184, 0]], "relaxed_in": "r²SCAN", "starting_structure": "a guess, made by putting other elements into another crystal's structure, and relaxing or resizing it with learned potentials"}, "values": {"filled_shells": {"Ni 3d": {"electrons_per_atom": 8.6, "centre_eV": -2.89, "lower_mark_eV": -5.2, "upper_mark_eV": -1.4}, "Nb 4d": {"electrons_per_atom": 4.2, "centre_eV": -3.45, "lower_mark_eV": null, "upper_mark_eV": -0.7}, "S 3p": {"electrons_per_atom": 4.5, "centre_eV": -4.49, "lower_mark_eV": -6.6, "upper_mark_eV": -2.1}}, "states_at_the_fermi_level_per_eV_per_atom": 0.035, "mean_states_per_eV_per_atom_in_ranges_from_the_fermi_level": {"−1.5 to 0 eV": 0.41, "−0.3 to 0 eV": 0.094, "0 to 0.3 eV": 0.27, "0 to 1.5 eV": 0.2}, "shares_at_the_fermi_level_percent": {"Nb 4d": 47, "Ni 3d": 29, "S 3p": 19, "the rest": 5}, "states_at_the_fermi_level_per_eV_per_atom_of_its_element": {"Ni 3d": 0.07, "Nb 4d": 0.057, "S 3p": 0.012}}, "ground_state": {"method": "r²SCAN", "program": "our DFT code", "energy_above_hull_meV_per_atom": 0, "magnetic_order": "antiferromagnetic"}, "notes_on_the_results": {"notes": ["Part of Nb 4d lies far down, among the s bands, which pull its lower mark down to −9.6 eV, so that isn't given as a value.", "Within 1.5 eV of the Fermi level the density of states, per eV and atom and averaged over about 0.1 eV, is highest (0.67) at −0.85 eV. It stays above half of that from −1.23 to −0.33 eV. Unaveraged, it is under 0.002, as in a gap or a very light band, from about +0.93 to +1.38 eV.", "The remaining notes are on the crystal's structure and ground state.", "The ground state's bands, in r²SCAN, touch or overlap only slightly, and that functional can close a real gap."]}, "run_times": {"this_property": ["Our DFT code, r²SCAN single point with density of states (28 atoms, 99 k-points, 684-point k-mesh for the density of states, spin-polarised): 5.0 min on 16 vCPUs (AMD EPYC)."]}}